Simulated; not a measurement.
{"material": "Fm-3m Pd(100) on I4₁/amd ZrSiO₄(110)", "family": "metals on semiconductors and insulators", "design": {"substrate": "ZrSiO4", "film": "Pd", "fit": 1}, "method": "One abrupt interface between two stoichiometric slabs in vacuum, at 0 K, with the film strained to the substrate. Each crystal was relaxed beforehand in r²SCAN+rVV10 in VASP. The learned potential PET-MAD ranked its faces and endings, and with D3 chose the arrangement, and but for a ferromagnet set the film's thinning and inner displacements and each slab's far face, which DFT holds as they are. r²SCAN+rVV10 in our DFT code (PAW, 480 eV, dipole correction) relaxed up to 6 Å on each side of the interface, and the same atoms of each slab alone, for up to three pairs of endings. The values are those of the pair with the highest work of separation less what its two cuts cost in the potential. Band edges are those of the unstrained bulk crystals in HSE06, plus any spin–orbit shift from r²SCAN in VASP, lined up by the atoms' potentials in each slab's middle, and followed to the interface along any field there.", "check_against_measurements": {"summary": "The barriers were compared with published measurements on 249 pairs, whatever face was measured and with a pair's two barriers related by its measured gap, and were 0.45 eV off for electrons and 0.53 for holes (root mean square), with the largest misses on wide gaps. Their differences between two substrates under one metal beat predicting none, though for electrons only narrowly without the gaps of over 5 eV, but those between two metals on one substrate didn't: they were 0.44 eV off against 0.38, though 70% of those measured at 0.2 eV or more had the right sign. The works were compared with those of 62 pairs, mostly from liquid drops on ceramics or glass and then raised by 28% (the median by which the solid metals' calculated surface energies exceed their liquids' measured surface tensions), and were 0.76 J/m² too high on average, most of all on nitrides, SiC and diamond, and their differences were worse than predicting none (1.04 against 0.54 J/m²). The dipole is unchecked. Where two metals' barriers were calculated to differ by 0.65 eV or more, the measured difference was typically a third of that, so a ranking of metals is the calculation's, and may not hold in real contacts. The 25 electron barriers that were calculated at 0.6 eV or less, with 1.5 eV or more for holes, were 0.5 eV too low on average. About a fifth of the library was added after this comparison: most of its magnets, ordered alloys and semimetals, every crystal of over 24 atoms, and those with Pr, Nd or a noble gas. Eleven electron barriers with those metals, seven of them Cr's, were then 0.77 eV off, or 0.43 without Cr on BN, which was 2.2 eV too low. Three more were stopped unfinished.", "properties": {"electron barrier": {"bar": "missed, with an error in a change of substrate of 0.63 eV, against a bar of 0.40 and 1.31 for predicting no change", "least_change_taken_as_resolved": "0.65 eV"}, "hole barrier": {"bar": "missed, with an error in a change of substrate of 0.80 eV, against a bar of 0.40 and 1.71 for predicting no change", "least_change_taken_as_resolved": "0.8 eV"}}, "failed": {"a barrier's change between two metals on one substrate": "an error of 0.44 eV, against a bar of 0.40 and 0.38 for predicting no change", "work of separation": "an error in a change of 1.04 J/m², against a bar of 0.45 and 0.54 for predicting no change"}}, "known_limit": "Against measurements of liquid metals on crystals with a gap, this method's works of separation did worse than predicting no change. They are those of ideal, clean faces, and can be many times the measured ones, above all on diamond, SiC and nitrides.", "warnings": ["Nothing tests whether the two crystals would react, or whether this interface could be grown. Other faces, endings or oxygen contents can give very different values."], "substrate": {"formula": "ZrSiO4", "space_group": "I4_1/amd", "lattice_lengths_A": [6.605, 6.605, 5.99], "face": "(110)", "cells_in_the_ending": 1, "outer_planes_before_relaxing": "O₂, ZrSi at 0.9 Å, O₂ at 1.7 Å, O₂ at 2.3 Å", "hse06_gap_eV": 6.49, "spin_orbit_coupling_included": true, "bare_ionisation_energy_eV": 9.27, "bare_electron_affinity_eV": 2.78}, "film": {"formula": "Pd", "space_group": "Fm-3m", "lattice_lengths_A": [3.897, 3.897, 3.897], "face": "(100)", "cells_in_the_ending": 1, "outer_planes_before_relaxing": "Pd, Pd at 1.9 Å", "bare_work_function_eV": 5.17}, "fit": "11 cells of Pd(100) on 3 of ZrSiO₄(110), with [013] along [001], in 83.9 Å² and 210 atoms; the film is strained by +4.1% and −3.5% in the plane and +0.2% along its normal", "values": {"electron_barrier_eV": 2.38, "hole_barrier_eV": 4.1, "work_of_separation_J_per_m2": 1.09, "shortest_distance_across_A": 2.15, "interface_dipole_eV": 0.01}, "standard_errors": {}, "definitions": {"electron_barrier_eV": "The substrate's conduction edge less the Fermi level.", "hole_barrier_eV": "The Fermi level less the substrate's valence edge.", "work_of_separation_J_per_m2": "The energy to part the interface into two relaxed slabs, with the film still strained.", "shortest_distance_across_A": "The shortest distance between an atom of the substrate and one of the film.", "interface_dipole_eV": "How far joining raises the film's levels against the substrate's, from where a common vacuum level puts them."}, "search": ["the learned potential PET-MAD, with D3's dispersion, relaxed 32 placings, and has a work of separation of 1.17 J/m² for this one", "ZrSiO₄ ends, before relaxing and in one cell of its face, in O₂, ZrSi at 0.9 Å, O₂ at 1.7 Å, O₂ at 2.3 Å"], "other_endings": [], "bonding": "shortest distance across 2.15 Å (Pd–O, the film's atom first); contacts within 1.17 times their covalent radii and 0.7 Å of both atoms' shortest: Pd–O 9.5 per nm² at 2.15–2.38 Å, Pd–Zr 4.8 per nm² at 2.69–2.92 Å", "structure": {"cell_A": [[3.233, 5.042, 0.0], [-13.412, 5.042, 0.0], [0.0, 0.0, 43.2]], "symbols": "O O Zr Si O O O O Zr Si O O O O Zr Si O O O O Zr Si O O O O Zr Si O O O O Zr Si O O O O Zr Si O O O O Zr Si O O O O Zr Si O O O O Zr Si O O O O Zr Si O O O O Zr Si O O O O Zr Si O O O O Zr Si O O O O Zr Si O O O O Zr Si O O O O Zr Si O O O O Zr Si O O O O Zr Si O O O O Zr Si O O O O Zr Si O O O O Zr Si O O O O Zr Si O O O O Zr Si O O Pd Pd Pd Pd Pd Pd Pd Pd Pd Pd Pd Pd Pd Pd Pd Pd Pd Pd Pd Pd Pd Pd Pd Pd Pd Pd Pd Pd Pd Pd Pd Pd Pd Pd Pd Pd Pd Pd Pd Pd Pd Pd Pd Pd Pd Pd Pd Pd Pd Pd Pd Pd Pd Pd Pd Pd Pd Pd Pd Pd Pd Pd Pd Pd Pd Pd", "substrate_atoms": 144, "positions_from_the_learned_potential_A": [[-3.67, 6.14, 6.82], [-8.81, 8.98, 6.8], [-10.64, 5.04, 7.85], [-9.02, 7.56, 7.6], [-4.83, 7.28, 8.55], [-7.68, 7.86, 8.56], [-6.54, 5.46, 9.25], [-9.19, 4.63, 9.26], [-6.25, 7.56, 10.08], [-0.0, 0.0, 10.1], [-8.0, 6.4, 10.96], [-7.72, 3.68, 10.96], [-7.27, 8.72, 11.56], [-5.23, 6.41, 11.56], [-9.02, 7.56, 12.42], [-10.64, 5.04, 12.42], [-11.94, 4.6, 13.29], [-3.79, 5.48, 13.29], [-4.94, 8.0, 13.9], [-7.55, 7.12, 13.9], [-13.41, 5.04, 14.76], [-6.25, 7.56, 14.76], [-9.63, 3.89, 15.62], [-6.1, 6.2, 15.62], [-3.33, 6.2, 16.23], [-9.17, 8.93, 16.23], [-5.09, 5.04, 17.09], [-9.02, 7.56, 17.09], [-4.78, 7.12, 17.96], [-7.72, 8.0, 17.96], [-6.56, 5.48, 18.57], [-9.17, 4.6, 18.57], [-6.25, 7.56, 19.43], [-13.41, 5.04, 19.43], [-8.0, 6.4, 20.31], [-7.72, 3.68, 20.31], [-7.24, 8.72, 20.93], [-5.24, 6.4, 20.95], [-9.02, 7.58, 21.76], [-10.62, 5.05, 21.77], [-11.92, 4.62, 22.64], [-3.82, 5.46, 22.69], [-4.93, 7.98, 23.3], [-7.59, 7.17, 23.29], [-7.88, 5.05, 24.08], [-6.26, 7.57, 24.15], [-9.59, 3.95, 24.96], [-6.19, 6.15, 24.95], [-9.22, 6.14, 6.82], [-0.95, 3.94, 6.8], [0.46, 5.04, 7.85], [-1.16, 2.52, 7.6], [-10.37, 7.28, 8.55], [0.18, 2.82, 8.56], [-12.09, 5.46, 9.25], [1.9, 4.63, 9.26], [1.62, 2.52, 10.08], [-2.32, 5.04, 10.1], [-0.14, 1.36, 10.96], [-10.04, 8.72, 10.96], [0.6, 3.68, 11.56], [-10.78, 6.41, 11.56], [-1.16, 2.52, 12.42], [0.46, 5.04, 12.42], [-0.85, 4.6, 13.29], [-9.33, 5.48, 13.29], [-10.49, 8.0, 13.9], [0.31, 2.08, 13.9], [-2.32, 5.04, 14.76], [1.62, 2.52, 14.76], [1.47, 3.89, 15.62], [-11.65, 6.2, 15.62], [-8.88, 6.2, 16.23], [-1.3, 3.89, 16.23], [-10.64, 5.04, 17.09], [-1.16, 2.52, 17.09], [-10.33, 7.12, 17.96], [0.15, 2.96, 17.96], [-12.11, 5.48, 18.57], [1.93, 4.6, 18.57], [1.62, 2.52, 19.43], [-2.32, 5.04, 19.43], [-0.14, 1.36, 20.31], [-10.03, 8.73, 20.31], [0.62, 3.68, 20.92], [-10.77, 6.41, 20.92], [-1.16, 2.52, 21.74], [0.45, 5.04, 21.78], [-0.87, 4.59, 22.61], [-9.33, 5.49, 22.66], [-10.45, 8.02, 23.25], [0.28, 2.17, 23.29], [0.04, 0.06, 24.03], [1.63, 2.6, 24.13], [1.59, 4.03, 24.92], [-11.67, 6.23, 24.92], [-1.35, 1.09, 6.82], [-6.5, 3.94, 6.8], [-5.09, 5.04, 7.85], [-3.47, 7.56, 7.6], [-2.51, 2.24, 8.55], [-5.36, 2.82, 8.56], [-0.99, 5.46, 9.25], [-3.65, 4.63, 9.26], [-3.93, 2.52, 10.08], [-7.87, 5.04, 10.1], [-2.45, 6.4, 10.96], [-2.18, 3.68, 10.96], [-4.95, 3.68, 11.56], [-2.91, 1.36, 11.56], [-3.47, 7.56, 12.42], [-5.09, 5.04, 12.42], [-6.39, 4.6, 13.29], [1.76, 5.48, 13.29], [-2.63, 2.96, 13.9], [-5.24, 2.08, 13.9], [-7.86, 5.04, 14.76], [-3.93, 2.52, 14.76], [-4.08, 3.89, 15.62], [-0.55, 6.2, 15.62], [-1.01, 1.15, 16.23], [-6.85, 3.89, 16.23], [0.46, 5.04, 17.09], [-6.71, 2.52, 17.09], [-2.46, 2.08, 17.96], [-5.4, 2.96, 17.96], [-1.01, 5.48, 18.57], [-3.62, 4.6, 18.57], [-3.93, 2.52, 19.43], [-7.86, 5.04, 19.43], [-2.46, 6.39, 20.32], [-2.18, 3.68, 20.3], [-4.95, 3.67, 20.94], [-2.93, 1.37, 20.92], [-3.48, 7.55, 21.77], [-5.11, 5.03, 21.79], [-6.41, 4.59, 22.67], [1.77, 5.5, 22.63], [-2.61, 2.89, 23.27], [-5.29, 2.07, 23.29], [-2.35, 4.97, 24.06], [-3.93, 2.41, 24.13], [-4.01, 3.78, 25.01], [-0.62, 6.0, 24.86], [-12.11, 5.87, 36.4], [-10.62, 7.01, 34.47], [-12.11, 5.87, 32.54], [-10.63, 7.0, 30.58], [-12.13, 5.82, 28.64], [-10.56, 6.94, 26.74], [-1.43, 1.28, 36.4], [0.06, 2.43, 34.47], [-1.43, 1.29, 32.54], [0.07, 2.42, 30.61], [-1.43, 1.31, 28.68], [0.02, 2.41, 26.75], [-4.16, 1.74, 36.4], [-2.67, 2.89, 34.47], [-4.16, 1.75, 32.54], [-2.67, 2.91, 30.62], [-4.13, 1.78, 28.68], [-2.57, 3.0, 26.73], [-3.66, 7.24, 36.4], [-5.4, 3.35, 34.47], [-3.66, 7.25, 32.54], [-5.39, 3.37, 30.6], [-3.63, 7.29, 28.66], [-5.43, 3.38, 26.73], [-6.39, 7.7, 36.4], [-8.14, 3.8, 34.47], [-6.39, 7.7, 32.54], [-8.14, 3.81, 30.61], [-6.4, 7.69, 28.66], [-8.07, 3.81, 26.66], [-9.13, 8.16, 36.4], [-10.87, 4.26, 34.47], [-9.13, 8.16, 32.54], [-10.88, 4.25, 30.59], [-9.15, 8.1, 28.65], [-10.97, 4.13, 26.71], [1.55, 3.58, 36.4], [-10.37, 9.76, 34.47], [1.55, 3.58, 32.54], [-10.37, 9.75, 30.6], [1.53, 3.58, 28.66], [-10.37, 9.75, 26.69], [-1.18, 4.03, 36.4], [0.31, 5.18, 34.47], [-1.18, 4.04, 32.54], [0.32, 5.19, 30.61], [-1.16, 4.05, 28.71], [0.33, 5.22, 26.74], [-3.91, 4.49, 36.4], [-2.42, 5.64, 34.47], [-3.91, 4.5, 32.54], [-2.41, 5.66, 30.61], [-3.89, 4.54, 28.67], [-2.39, 5.69, 26.71], [-6.64, 4.95, 36.4], [-5.15, 6.1, 34.47], [-6.64, 4.95, 32.54], [-5.15, 6.11, 30.59], [-6.65, 4.96, 28.66], [-5.02, 6.14, 26.76], [-9.38, 5.41, 36.4], [-7.89, 6.55, 34.47], [-9.38, 5.41, 32.54], [-7.89, 6.55, 30.61], [-9.38, 5.37, 28.65], [-7.92, 6.47, 26.65]], "relaxed_positions_A": [[-3.67, 6.14, 6.82], [-8.81, 8.98, 6.8], [-10.64, 5.04, 7.85], [-9.02, 7.56, 7.6], [-4.83, 7.28, 8.55], [-7.68, 7.86, 8.56], [-6.54, 5.46, 9.25], [-9.19, 4.63, 9.26], [-6.25, 7.56, 10.08], [-0.0, 0.0, 10.1], [-8.0, 6.4, 10.96], [-7.72, 3.68, 10.96], [-7.27, 8.72, 11.56], [-5.23, 6.41, 11.56], [-9.02, 7.56, 12.42], [-10.64, 5.04, 12.42], [-11.94, 4.6, 13.29], [-3.79, 5.48, 13.29], [-4.94, 8.0, 13.9], [-7.55, 7.12, 13.9], [-13.41, 5.04, 14.76], [-6.25, 7.56, 14.76], [-9.63, 3.89, 15.62], [-6.1, 6.2, 15.62], [-3.33, 6.2, 16.23], [-9.17, 8.93, 16.23], [-5.09, 5.04, 17.09], [-9.02, 7.56, 17.09], [-4.78, 7.12, 17.96], [-7.72, 8.0, 17.96], [-6.56, 5.48, 18.57], [-9.17, 4.6, 18.57], [-6.25, 7.56, 19.43], [-13.41, 5.04, 19.43], [-8.01, 6.41, 20.29], [-7.72, 3.67, 20.29], [-7.24, 8.73, 20.91], [-5.25, 6.4, 20.93], [-9.01, 7.58, 21.76], [-10.61, 5.05, 21.77], [-11.91, 4.62, 22.64], [-3.82, 5.47, 22.68], [-4.92, 7.99, 23.28], [-7.58, 7.16, 23.26], [-7.87, 5.05, 24.09], [-6.26, 7.57, 24.13], [-9.59, 3.94, 24.94], [-6.17, 6.15, 24.91], [-9.22, 6.14, 6.82], [-0.95, 3.94, 6.8], [0.46, 5.04, 7.85], [-1.16, 2.52, 7.6], [-10.37, 7.28, 8.55], [0.18, 2.82, 8.56], [-12.09, 5.46, 9.25], [1.9, 4.63, 9.26], [1.62, 2.52, 10.08], [-2.32, 5.04, 10.1], [-0.14, 1.36, 10.96], [-10.04, 8.72, 10.96], [0.6, 3.68, 11.56], [-10.78, 6.41, 11.56], [-1.16, 2.52, 12.42], [0.46, 5.04, 12.42], [-0.85, 4.6, 13.29], [-9.33, 5.48, 13.29], [-10.49, 8.0, 13.9], [0.31, 2.08, 13.9], [-2.32, 5.04, 14.76], [1.62, 2.52, 14.76], [1.47, 3.89, 15.62], [-11.65, 6.2, 15.62], [-8.88, 6.2, 16.23], [-1.3, 3.89, 16.23], [-10.64, 5.04, 17.09], [-1.16, 2.52, 17.09], [-10.33, 7.12, 17.96], [0.15, 2.96, 17.96], [-12.11, 5.48, 18.57], [1.93, 4.6, 18.57], [1.62, 2.52, 19.43], [-2.32, 5.04, 19.43], [-0.14, 1.37, 20.29], [-10.02, 8.72, 20.29], [0.63, 3.68, 20.91], [-10.78, 6.41, 20.9], [-1.16, 2.53, 21.75], [0.46, 5.04, 21.77], [-0.87, 4.58, 22.59], [-9.32, 5.5, 22.64], [-10.45, 8.03, 23.22], [0.29, 2.17, 23.27], [0.05, 0.07, 24.05], [1.64, 2.62, 24.11], [1.6, 4.05, 24.89], [-11.67, 6.25, 24.92], [-1.35, 1.09, 6.82], [-6.5, 3.94, 6.8], [-5.09, 5.04, 7.85], [-3.47, 7.56, 7.6], [-2.51, 2.24, 8.55], [-5.36, 2.82, 8.56], [-0.99, 5.46, 9.25], [-3.65, 4.63, 9.26], [-3.93, 2.52, 10.08], [-7.87, 5.04, 10.1], [-2.45, 6.4, 10.96], [-2.18, 3.68, 10.96], [-4.95, 3.68, 11.56], [-2.91, 1.36, 11.56], [-3.47, 7.56, 12.42], [-5.09, 5.04, 12.42], [-6.39, 4.6, 13.29], [1.76, 5.48, 13.29], [-2.63, 2.96, 13.9], [-5.24, 2.08, 13.9], [-7.86, 5.04, 14.76], [-3.93, 2.52, 14.76], [-4.08, 3.89, 15.62], [-0.55, 6.2, 15.62], [-1.01, 1.15, 16.23], [-6.85, 3.89, 16.23], [0.46, 5.04, 17.09], [-6.71, 2.52, 17.09], [-2.46, 2.08, 17.96], [-5.4, 2.96, 17.96], [-1.01, 5.48, 18.57], [-3.62, 4.6, 18.57], [-3.93, 2.52, 19.43], [-7.86, 5.04, 19.43], [-2.47, 6.4, 20.3], [-2.17, 3.67, 20.28], [-4.94, 3.67, 20.92], [-2.93, 1.36, 20.9], [-3.48, 7.55, 21.78], [-5.11, 5.03, 21.79], [-6.41, 4.58, 22.64], [1.78, 5.52, 22.61], [-2.61, 2.9, 23.25], [-5.28, 2.06, 23.26], [-2.35, 4.97, 24.08], [-3.92, 2.4, 24.11], [-4.01, 3.76, 25.0], [-0.6, 5.99, 24.83], [-12.13, 5.85, 36.41], [-10.64, 6.99, 34.48], [-12.13, 5.85, 32.55], [-10.65, 6.98, 30.59], [-12.15, 5.79, 28.64], [-10.58, 6.93, 26.74], [-1.45, 1.27, 36.41], [0.04, 2.41, 34.48], [-1.45, 1.27, 32.55], [0.05, 2.4, 30.62], [-1.46, 1.28, 28.7], [-0.01, 2.37, 26.75], [-4.19, 1.72, 36.41], [-2.69, 2.87, 34.48], [-4.18, 1.73, 32.55], [-2.69, 2.89, 30.63], [-4.16, 1.76, 28.68], [-2.58, 2.98, 26.74], [-3.69, 7.22, 36.41], [-5.43, 3.33, 34.48], [-3.68, 7.23, 32.55], [-5.42, 3.35, 30.61], [-3.66, 7.27, 28.67], [-5.44, 3.36, 26.71], [-6.42, 7.68, 36.41], [-8.16, 3.79, 34.48], [-6.42, 7.69, 32.55], [-8.16, 3.79, 30.62], [-6.42, 7.67, 28.66], [-8.07, 3.8, 26.66], [-9.15, 8.14, 36.41], [-10.89, 4.24, 34.48], [-9.15, 8.14, 32.55], [-10.9, 4.23, 30.6], [-9.16, 8.08, 28.66], [-10.98, 4.13, 26.69], [1.53, 3.56, 36.41], [-10.39, 9.74, 34.48], [1.53, 3.56, 32.55], [-10.39, 9.73, 30.6], [1.51, 3.55, 28.67], [-10.4, 9.72, 26.69], [-1.2, 4.02, 36.41], [0.29, 5.16, 34.48], [-1.2, 4.02, 32.55], [0.3, 5.17, 30.63], [-1.18, 4.03, 28.72], [0.28, 5.18, 26.74], [-3.94, 4.47, 36.41], [-2.44, 5.62, 34.48], [-3.93, 4.48, 32.55], [-2.44, 5.65, 30.62], [-3.92, 4.52, 28.68], [-2.43, 5.68, 26.7], [-6.67, 4.93, 36.41], [-5.18, 6.08, 34.48], [-6.67, 4.94, 32.55], [-5.18, 6.1, 30.6], [-6.67, 4.94, 28.66], [-5.05, 6.11, 26.75], [-9.4, 5.39, 36.41], [-7.91, 6.54, 34.48], [-9.4, 5.39, 32.55], [-7.91, 6.53, 30.62], [-9.39, 5.35, 28.66], [-7.95, 6.47, 26.64]], "largest_force_eV_per_A": 0.049}, "run_times": ["structure search with the learned potential PET-MAD and D3 (210 atoms): 616 s on 16 vCPUs (AMD EPYC).", "r²SCAN+rVV10 potentials and edges of a bulk crystal in our DFT code (12 atoms): 5 s on 16 vCPUs (AMD EPYC).", "HSE06 band edges of a bulk crystal in our DFT code (12 atoms): 9 s on 16 vCPUs (AMD EPYC).", "r²SCAN+rVV10 relaxation of a slab in our DFT code, 3 runs (66 to 210 atoms): 65 to 1,320 s each on 16 vCPUs (AMD EPYC).", "r²SCAN+rVV10 single point of a slab in our DFT code, 3 runs (66 to 210 atoms): 79 to 382 s each on 16 vCPUs (AMD EPYC)."]}